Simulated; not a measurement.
{"subject": "Diffusion of C along the Σ7 (111) twist boundary of Cu (fcc)", "series": ["Solutes and the host's own atoms diffusing along the Σ7 (111) twist boundary of Cu (fcc), in which the moving element changes", "Diffusion of C along grain boundaries of Cu (fcc), in which the boundary changes", "Diffusion of C along the Σ7 (111) twist boundary of metals, in which the host changes"], "method": "Plane-wave PAW r²SCAN, at a cutoff of 450 eV, with no spin–orbit coupling, zero-point energy, tunnelling or entropy. The periodic cell has 273 sites and one defect, 11.6 Å from its images. Its size is fixed, as are the atoms at its second boundary, 14.6 Å away on one side and 12.5 Å on the other side. The perfect crystal's cell has 108 sites, and meshes that are about as dense. A learned potential proposed the defect's forms and the hops between them, some of several atoms at once, within about 4.5 Å of the boundary. An optimiser of ours then relaxed on r²SCAN's forces the forms that might be lowest, and the forms and saddles of the lowest routes, aiming at 0.03 eV/Å, on 4 k-points and with a Gaussian smearing of 0.25 eV. Those runs had no spin. Hops in which atoms pass from site to site in a ring round the cell were left out. Each relaxed hop was traced from end to end, in steps that move no atom by more than about 1 Å, so a short one may have no points but its ends and its top. No frequencies were calculated. Each energy is a single point on 20 k-points, with a search for lower electronic states, extrapolated from a smearing of 0.15 eV. There the program solves a few k-points and interpolates to the rest, and the search's trials take a coarser mesh. The other methods are such single points on r²SCAN's deciding structures, on 20 k-points, scaled to their own volume of Cu: PBEsol (390 eV, lengths × 0.9964) and RPBE (390 eV, lengths × 1.0269). Lengths, charges and moments are r²SCAN's. A route is a chain of hops that carries C on without end, at least partly along the named direction, and its migration barrier is its highest point over that defect's lowest form. Each activation energy counts from the lowest state in its own cell, so where the boundary binds the mover it can have a higher one than the crystal and still carry more. An activation energy adds the cost of forming that defect from the lowest state of C in the same cell, with the host's atoms taken from or given to the perfect crystal. C was made to travel only as an interstitial.", "known_errors": "In random cases without a gap, a second search, twice as hard and on another potential, changed the easiest direction's value by 0.03 eV on average (2% of the mean value), and by over 0.1 eV in 4 of 32, and the other direction's by 0.02 eV on average (1% of the mean value), and by over 0.1 eV in 3 of 32. In tests, mostly of metals' grain boundaries, a new search in a cell of about twice the area changed the easiest direction's value by 0.15 eV on average (8% of the mean value), and by over 0.1 eV in 7 of 12, and the other direction's by 0.13 eV on average (6% of the mean value), and by over 0.1 eV in 3 of 11. One ordered boundary or interface at 0 K isn't a real one, which is more disordered and has many routes.", "lab_check": "This sort missed its lab check, of activation energies in metals. Differences between guests in one metal were off by 0.41 eV, or 148% of their measured size. Differences between metals' self-diffusion were off by 0.50 eV, or 54% of their measured size. Most guests' measurements are of the triple product, which includes segregation, and were compared with the route's top over the guest in the perfect crystal. The median of three of our higher-energy boundaries stood for a polycrystal. Each was taken in its easiest direction, though a real polycrystal needs the harder ones too.", "clean_boundary": {"method": "r²SCAN", "crystal": "fcc", "sigma": 7, "disorientation_deg": 38.21, "energy_J_m2": 0.41, "excess_volume_A": 0.11, "work_of_separation_J_m2": 2.73, "roomiest_hole_radius_A": 1.83, "roomiest_hole_radius_in_the_bulk_A": 1.79, "repeat_in_coincidence_cells": 1, "found_by": "A search of 3,445 trials on interatomic potentials, ranked by the learned PET-MAD, varied the grains' slide, the boundary's number of atoms and its repeat, at the crystal's composition. r²SCAN relaxed the lowest candidates, and this is the lowest of those that ended soundly, or the simplest that ties with it. Another form lies within 3% of its energy."}, "doubts": ["Some of these results are doubtful; see the notes after them."], "in_the_perfect_crystal": [{"defect": "C on a site", "searched": {"PET-MAD": {"starts": 5, "forms": 1}, "r²SCAN": {"forms": 1}}, "forms": [{"form": "A", "C": {"neighbours_A": {"Cu": [1.89, 1.89, 1.89, 1.89, 2.04]}, "next_atom_beyond_those_A": 2.96, "Voronoi_volume_A3": 9.7, "from_the_nearest_Cu_site_A": 1.55, "Bader_charge_e": -0.89}, "over_the_lowest_form_eV": {"r²SCAN": 0.0}}], "lowest_form_over_the_lowest_state_of_C_here_eV": {"r²SCAN": 1.0, "PBEsol": 1.09, "RPBE": 0.93}}, {"defect": "C as an interstitial", "searched": {"PET-MAD": {"starts": 19, "forms": 1, "paths": 3}, "r²SCAN": {"forms": 1, "paths": 1}}, "forms": [{"form": "A", "C": {"neighbours_A": {"Cu": [1.9, 1.91, 1.91, 1.91, 1.91, 1.91]}, "next_atom_beyond_those_A": 3.13, "Voronoi_volume_A3": 6.9, "Bader_charge_e": -1.01}, "over_the_lowest_form_eV": {"r²SCAN": 0.0}}], "lowest_form_over_the_lowest_state_of_C_here_eV": {"r²SCAN": 0.0, "PBEsol": 0.0, "RPBE": 0.0}, "main_hops": [{"hop": 1, "between_forms": ["A", "A"], "atoms_that_move_A": [["C", 2.53]], "C_at_the_top": {"neighbours_A": {"Cu": [1.78, 1.78, 2.07, 2.07, 2.08, 2.08]}, "next_atom_beyond_those_A": 2.88, "Voronoi_volume_A3": 7.6, "Bader_charge_e": -0.94}, "top_over_its_two_ends_eV": {"r²SCAN": [1.16, 1.16]}, "top_over_the_lowest_form_eV": {"r²SCAN": 1.16}}], "lowest_route_in_any_direction": {"hops_in_a_repeat": 1, "repeat_A": 2.53, "highest_hop": 1, "migration_barrier_eV": {"r²SCAN": 1.16, "PBEsol": 1.2, "RPBE": 1.06}}}], "at_the_boundary": [{"defect": "C on a site", "searched": {"PET-MAD": {"starts": 44, "forms": 30}, "r²SCAN": {"forms": 7}}, "forms": [{"form": "A", "C": {"height_A": 1.66, "neighbours_A": {"Cu": [1.96, 1.96, 1.98, 2.0, 2.02]}, "next_atom_beyond_those_A": 2.58, "Voronoi_volume_A3": 8.7, "from_the_nearest_Cu_site_A": 0.97, "Bader_charge_e": -0.92}, "host_atoms_well_off_their_sites": 1, "over_the_lowest_form_eV": {"r²SCAN": 0.0}}, {"form": "B", "C": {"height_A": 1.69, "neighbours_A": {"Cu": [1.95, 1.96, 1.96, 1.97, 1.98]}, "next_atom_beyond_those_A": 2.47, "Voronoi_volume_A3": 8.5, "from_the_nearest_Cu_site_A": 1.21, "Bader_charge_e": -0.93}, "host_atoms_well_off_their_sites": 1, "over_the_lowest_form_eV": {"r²SCAN": 0.02}}, {"form": "C", "C": {"height_A": 1.63, "neighbours_A": {"Cu": [1.96, 1.96, 2.0, 2.02, 2.04]}, "next_atom_beyond_those_A": 2.45, "Voronoi_volume_A3": 8.7, "from_the_nearest_Cu_site_A": 0.92, "Bader_charge_e": -0.93}, "host_atoms_well_off_their_sites": 1, "over_the_lowest_form_eV": {"r²SCAN": 0.05}}], "lowest_form_over_the_lowest_state_of_C_here_eV": {"r²SCAN": 0.85, "PBEsol": 0.88, "RPBE": 0.82}}, {"defect": "C as an interstitial", "searched": {"PET-MAD": {"starts": 183, "forms": 47, "paths": 466}, "r²SCAN": {"forms": 9, "paths": 8, "further_tops_looked_at": 6}}, "forms": [{"form": "A", "C": {"height_A": 0.0, "neighbours_A": {"Cu": [1.93, 1.93, 1.94, 1.94, 1.95, 1.95]}, "next_atom_beyond_those_A": 3.1, "Voronoi_volume_A3": 7.6, "Bader_charge_e": -0.97}, "over_the_lowest_form_eV": {"r²SCAN": 0.0}}, {"form": "B", "C": {"height_A": 0.01, "neighbours_A": {"Cu": [1.89, 1.89, 1.95, 1.96, 1.98, 1.98]}, "next_atom_beyond_those_A": 2.99, "Voronoi_volume_A3": 7.6, "Bader_charge_e": -0.97}, "over_the_lowest_form_eV": {"r²SCAN": 0.23}}, {"form": "C", "C": {"height_A": 0.0, "neighbours_A": {"Cu": [1.9, 1.9, 1.92, 1.93, 1.98, 1.99]}, "next_atom_beyond_those_A": 2.96, "Voronoi_volume_A3": 7.4, "Bader_charge_e": -0.98}, "over_the_lowest_form_eV": {"r²SCAN": 0.25}}, {"form": "D", "C": {"height_A": 0.02, "neighbours_A": {"Cu": [1.88, 1.88, 1.93, 1.93, 1.99, 2.01]}, "next_atom_beyond_those_A": 2.92, "Voronoi_volume_A3": 7.4, "Bader_charge_e": -0.98}, "over_the_lowest_form_eV": {"r²SCAN": 0.3}}, {"form": "E", "C": {"height_A": 0.01, "neighbours_A": {"Cu": [1.88, 1.89, 1.93, 1.96, 1.98, 2.04]}, "next_atom_beyond_those_A": 2.85, "Voronoi_volume_A3": 7.6, "Bader_charge_e": -0.96}, "over_the_lowest_form_eV": {"r²SCAN": 0.3}}, {"form": "F", "C": {"height_A": 0.01, "neighbours_A": {"Cu": [1.88, 1.88, 1.91, 1.95, 2.01, 2.09]}, "next_atom_beyond_those_A": 2.75, "Voronoi_volume_A3": 7.6, "Bader_charge_e": -0.97}, "over_the_lowest_form_eV": {"r²SCAN": 0.36}}], "lowest_form_over_the_lowest_state_of_C_here_eV": {"r²SCAN": 0.0, "PBEsol": 0.0, "RPBE": 0.0}, "main_hops": [{"hop": 1, "between_forms": ["C", "D"], "atoms_that_move_A": [["C", 1.32]], "C_at_the_top": {"height_A": 0.02, "neighbours_A": {"Cu": [1.88, 1.89, 1.9, 1.9, 2.14, 2.15]}, "next_atom_beyond_those_A": 2.6, "Voronoi_volume_A3": 7.6, "Bader_charge_e": -0.98}, "top_over_its_two_ends_eV": {"r²SCAN": [0.18, 0.13]}, "top_over_the_lowest_form_eV": {"r²SCAN": 0.43}}, {"hop": 2, "between_forms": ["C", "B"], "atoms_that_move_A": [["C", 1.95]], "C_at_the_top": {"height_A": 0.04, "neighbours_A": {"Cu": [1.85, 1.87, 1.92, 1.98, 2.0]}, "next_atom_beyond_those_A": 2.24, "Voronoi_volume_A3": 7.6, "Bader_charge_e": -0.98}, "top_over_its_two_ends_eV": {"r²SCAN": [0.21, 0.23]}, "top_over_the_lowest_form_eV": {"r²SCAN": 0.46}}, {"hop": 3, "between_forms": ["F", "B"], "atoms_that_move_A": [["C", 1.48]], "C_at_the_top": {"height_A": 0.01, "neighbours_A": {"Cu": [1.86, 1.87, 1.92, 1.93, 2.03, 2.1]}, "next_atom_beyond_those_A": 2.75, "Voronoi_volume_A3": 7.5, "Bader_charge_e": -0.98}, "top_over_its_two_ends_eV": {"r²SCAN": [0.1, 0.23]}, "top_over_the_lowest_form_eV": {"r²SCAN": 0.46}}, {"hop": 4, "between_forms": ["E", "F"], "atoms_that_move_A": [["C", 2.42]], "C_at_the_top": {"height_A": 0.05, "neighbours_A": {"Cu": [1.84, 1.85, 1.93, 2.0, 2.03, 2.28, 2.38]}, "next_atom_beyond_those_A": 2.95, "Voronoi_volume_A3": 7.6, "Bader_charge_e": -0.98}, "top_over_its_two_ends_eV": {"r²SCAN": [0.48, 0.41]}, "top_over_the_lowest_form_eV": {"r²SCAN": 0.78}}], "lowest_route_along_[3-2-1]": {"hops_in_a_repeat": 5, "repeat_A": {"[3-2-1]": 3.34, "[14-5]": 5.79}, "highest_hop": 4, "migration_barrier_eV": {"r²SCAN": 0.78, "PBEsol": 0.79, "RPBE": 0.7}}, "lowest_route_along_[14-5]": {"hops_in_a_repeat": 5, "repeat_A": {"[3-2-1]": 3.34, "[14-5]": 5.79}, "highest_hop": 4, "migration_barrier_eV": {"r²SCAN": 0.78, "PBEsol": 0.79, "RPBE": 0.7}}}], "result": {"in the perfect crystal": {"carried_in_r²SCAN_by": "C as an interstitial", "activation_energy_eV": {"r²SCAN": 1.16, "PBEsol": 1.2, "RPBE": 1.06}}, "along [3-2-1]": {"carried_in_r²SCAN_by": "C as an interstitial", "activation_energy_eV": {"r²SCAN": 0.78, "PBEsol": 0.79, "RPBE": 0.7}}, "along [14-5]": {"carried_in_r²SCAN_by": "C as an interstitial", "activation_energy_eV": {"r²SCAN": 0.78, "PBEsol": 0.79, "RPBE": 0.7}}, "segregation_energy_eV_negative_if_bound": {"r²SCAN": -0.58, "PBEsol": -0.58, "RPBE": -0.45}, "easiest_top_over_the_lowest_state_in_the_perfect_crystal_eV": {"r²SCAN": 0.2, "PBEsol": 0.21, "RPBE": 0.25}, "easiest_direction_less_the_perfect_crystal_eV": {"r²SCAN": -0.38, "PBEsol": -0.41, "RPBE": -0.35}, "agreement": "The methods agree on the sign. In r²SCAN, PBEsol and RPBE the activation energy is lower along the boundary. They span 0.06 eV, or 15% of the largest.", "with_the_segregation_energy_counted": {"about": "That difference plus the segregation energy is the change in the activation energy of the flux of C, while it's dilute and in equilibrium with the perfect crystal. A strongly bound one soon fills its sites, and then gains less.", "easiest_direction_less_the_perfect_crystal_eV": {"r²SCAN": -0.96, "PBEsol": -0.99, "RPBE": -0.81}, "agreement": "The methods agree on the sign. In r²SCAN, PBEsol and RPBE that flux has a lower activation energy along the boundary. They span 0.18 eV, or 18% of the largest."}, "log10_rates": {"about": "The common logarithm of (kT/h) exp(−E/kT), per second, with that activation energy as E. The prefactor is assumed, and entropies and correlation are left out, so it may be off by a few powers of ten.", "at_100_C": {"easiest direction": {"r²SCAN": 2.4, "PBEsol": 2.2, "RPBE": 3.4, "spread": 1.2}, "perfect crystal": {"r²SCAN": -2.8, "PBEsol": -3.3, "RPBE": -1.4, "spread": 1.9}}, "at_400_C": {"easiest direction": {"r²SCAN": 7.3, "PBEsol": 7.2, "RPBE": 7.9, "spread": 0.7}, "perfect crystal": {"r²SCAN": 4.5, "PBEsol": 4.2, "RPBE": 5.2, "spread": 1.0}}}}, "structures": {"of": "C as an interstitial, at the boundary, relaxed in r²SCAN", "cell_A": [[10.0342, 5.7932, 0.0], [-10.0342, 5.7932, 0.0], [0.9193, 1.8469, 27.0566]], "boundary_at_z_A": 13.53, "symbols": "Cu Cu Cu Cu Cu Cu Cu Cu Cu Cu Cu Cu Cu Cu Cu Cu Cu Cu Cu Cu Cu Cu Cu Cu Cu Cu Cu Cu Cu Cu Cu Cu Cu Cu Cu Cu Cu Cu Cu Cu Cu Cu Cu Cu Cu Cu Cu Cu Cu Cu Cu Cu Cu Cu Cu Cu Cu Cu Cu Cu Cu Cu Cu Cu Cu Cu Cu Cu Cu Cu Cu Cu Cu Cu Cu Cu Cu Cu Cu Cu Cu Cu Cu Cu Cu Cu Cu Cu Cu Cu Cu Cu Cu Cu Cu Cu Cu Cu Cu Cu Cu Cu Cu Cu Cu Cu Cu Cu Cu Cu Cu Cu Cu Cu Cu Cu Cu Cu Cu Cu Cu Cu Cu Cu Cu Cu Cu Cu Cu Cu Cu Cu Cu Cu Cu Cu Cu Cu Cu Cu Cu Cu Cu Cu Cu Cu Cu Cu Cu Cu Cu Cu Cu Cu Cu Cu Cu Cu Cu Cu Cu Cu Cu Cu Cu Cu Cu Cu Cu Cu Cu Cu Cu Cu Cu Cu Cu Cu Cu Cu Cu Cu Cu Cu Cu Cu Cu Cu Cu Cu Cu Cu Cu Cu Cu Cu Cu Cu Cu Cu Cu Cu Cu Cu Cu Cu Cu Cu Cu Cu Cu Cu Cu Cu Cu Cu Cu Cu Cu Cu Cu Cu Cu Cu Cu Cu Cu Cu Cu Cu Cu Cu Cu Cu Cu Cu Cu Cu Cu Cu Cu Cu Cu Cu Cu Cu Cu Cu Cu Cu Cu Cu Cu Cu Cu Cu Cu Cu Cu Cu Cu Cu Cu Cu Cu Cu Cu Cu Cu Cu Cu Cu Cu C", "lowest_form_A": [[2.63, 9.51, 0.02], [-1.21, 6.23, 0.03], [-1.62, 8.68, 0.04], [0.7, 7.83, 0.04], [3.05, 7.07, 0.09], [0.29, 10.39, 0.09], [4.54, 11.11, 0.11], [2.14, 7.75, 24.89], [0.64, 11.78, 24.91], [4.57, 8.46, 24.91], [4.97, 11.02, 24.96], [2.66, 10.17, 24.96], [3.07, 12.63, 24.96], [0.22, 9.35, 24.98], [5.98, 3.72, 0.02], [2.14, 0.43, 0.03], [1.72, 2.89, 0.04], [4.04, 2.04, 0.04], [6.39, 1.28, 0.09], [3.64, 4.6, 0.09], [7.89, 5.32, 0.11], [5.48, 1.95, 24.89], [3.98, 5.99, 24.91], [7.92, 2.67, 24.91], [8.32, 5.23, 24.96], [6.0, 4.37, 24.96], [6.42, 6.84, 24.96], [3.56, 3.55, 24.98], [9.32, 9.51, 0.02], [5.48, 6.23, 0.03], [5.07, 8.68, 0.04], [7.38, 7.83, 0.04], [9.74, 7.07, 0.09], [6.98, 10.39, 0.09], [11.24, 11.11, 0.11], [8.83, 7.75, 24.89], [7.33, 11.78, 24.91], [11.26, 8.46, 24.91], [11.66, 11.02, 24.96], [9.34, 10.17, 24.96], [9.76, 12.63, 24.96], [6.91, 9.35, 24.98], [1.2, 9.23, 2.1], [3.59, 8.43, 2.11], [3.09, 10.9, 2.11], [-0.71, 7.58, 2.12], [-2.63, 5.95, 2.13], [1.66, 6.75, 2.13], [5.51, 10.06, 2.13], [1.67, 10.62, 4.17], [2.15, 8.14, 4.17], [-2.15, 7.32, 4.18], [4.06, 9.8, 4.18], [0.24, 6.48, 4.18], [-0.23, 8.96, 4.18], [5.98, 11.45, 4.19], [2.15, 12.0, 6.24], [2.62, 9.52, 6.24], [3.1, 7.04, 6.23], [-1.67, 8.69, 6.24], [0.23, 10.35, 6.24], [0.71, 7.86, 6.24], [4.54, 11.17, 6.25], [0.71, 11.73, 8.29], [3.1, 10.9, 8.3], [3.57, 8.42, 8.29], [5.49, 10.06, 8.31], [-0.72, 7.59, 8.31], [1.18, 9.25, 8.29], [1.67, 6.77, 8.29], [-2.17, 7.32, 10.36], [1.67, 10.64, 10.35], [5.97, 11.43, 10.36], [4.06, 9.79, 10.36], [3.59, 12.27, 10.37], [-0.26, 8.96, 10.37], [2.12, 8.17, 10.35], [2.14, 12.06, 12.39], [3.02, 7.08, 12.33], [0.29, 10.32, 12.4], [2.64, 9.57, 12.45], [-1.72, 8.69, 12.46], [4.55, 11.16, 12.46], [0.69, 7.88, 12.47], [4.04, 9.88, 14.57], [1.6, 9.05, 14.59], [4.54, 12.38, 14.59], [-0.71, 8.19, 14.6], [-0.3, 10.75, 14.64], [3.58, 7.46, 14.68], [2.12, 11.47, 14.66], [-1.2, 9.59, 16.68], [3.08, 8.8, 16.68], [3.58, 11.27, 16.68], [0.71, 7.94, 16.68], [5.96, 12.1, 16.69], [-1.68, 7.11, 16.69], [1.17, 10.42, 16.7], [4.52, 8.51, 18.76], [5.0, 10.99, 18.74], [2.13, 7.68, 18.75], [2.61, 10.16, 18.75], [3.09, 12.64, 18.75], [0.22, 9.32, 18.75], [0.7, 11.81, 18.76], [3.56, 7.4, 20.82], [4.05, 9.89, 20.81], [4.52, 12.37, 20.81], [1.66, 9.06, 20.82], [2.13, 11.54, 20.82], [-0.74, 8.23, 20.81], [-0.25, 10.71, 20.82], [3.1, 8.79, 22.87], [5.94, 12.1, 22.86], [1.65, 12.91, 22.87], [3.56, 11.27, 22.88], [0.68, 7.96, 22.88], [1.18, 10.42, 22.89], [-1.21, 9.62, 22.89], [4.55, 3.44, 2.11], [6.94, 2.64, 2.11], [6.44, 5.1, 2.11], [2.63, 1.79, 2.12], [0.72, 0.15, 2.13], [5.01, 0.96, 2.13], [8.86, 4.27, 2.13], [5.02, 4.83, 4.17], [5.5, 2.35, 4.18], [1.2, 1.52, 4.18], [7.41, 4.0, 4.18], [3.58, 0.69, 4.18], [3.11, 3.17, 4.18], [9.32, 5.66, 4.18], [5.49, 6.21, 6.23], [5.97, 3.73, 6.24], [6.45, 1.24, 6.24], [1.67, 2.9, 6.24], [3.58, 4.55, 6.23], [4.06, 2.07, 6.24], [7.88, 5.38, 6.24], [4.06, 5.93, 8.28], [6.45, 5.11, 8.29], [6.92, 2.63, 8.31], [8.83, 4.28, 8.3], [2.63, 1.79, 8.3], [4.53, 3.44, 8.3], [5.02, 0.97, 8.31], [1.18, 1.52, 10.35], [5.02, 4.82, 10.33], [9.32, 5.65, 10.35], [7.4, 4.01, 10.37], [6.96, 6.49, 10.36], [3.09, 3.15, 10.37], [5.48, 2.35, 10.38], [5.56, 6.26, 12.34], [6.39, 1.19, 12.41], [3.59, 4.48, 12.36], [6.0, 3.71, 12.44], [1.62, 2.89, 12.46], [7.91, 5.35, 12.46], [4.05, 2.06, 12.47], [7.41, 4.07, 14.58], [4.98, 3.22, 14.61], [7.9, 6.59, 14.59], [2.63, 2.37, 14.6], [3.01, 4.86, 14.72], [6.97, 1.64, 14.64], [5.55, 5.69, 14.72], [2.11, 3.78, 16.7], [6.44, 3.0, 16.67], [6.95, 5.46, 16.7], [4.04, 2.16, 16.68], [9.31, 6.3, 16.7], [1.66, 1.32, 16.7], [4.52, 4.62, 16.73], [7.87, 2.71, 18.74], [8.36, 5.19, 18.76], [5.48, 1.89, 18.74], [5.96, 4.36, 18.76], [6.44, 6.84, 18.76], [3.56, 3.53, 18.76], [4.04, 6.02, 18.77], [6.91, 1.61, 20.81], [7.4, 4.09, 20.82], [7.86, 6.57, 20.82], [5.0, 3.26, 20.82], [5.48, 5.74, 20.82], [2.6, 2.44, 20.82], [3.09, 4.92, 20.83], [6.45, 3.0, 22.86], [9.29, 6.3, 22.87], [5.0, 7.11, 22.87], [6.91, 5.48, 22.88], [4.03, 2.16, 22.88], [4.53, 4.63, 22.89], [2.14, 3.83, 22.89], [7.89, 9.23, 2.11], [10.28, 8.43, 2.11], [9.78, 10.9, 2.11], [5.98, 7.58, 2.12], [4.06, 5.95, 2.13], [8.36, 6.76, 2.13], [12.2, 10.06, 2.13], [8.36, 10.62, 4.18], [8.85, 8.14, 4.18], [4.54, 7.32, 4.18], [10.75, 9.8, 4.18], [6.93, 6.48, 4.18], [6.46, 8.96, 4.18], [12.66, 11.45, 4.18], [8.84, 12.0, 6.24], [9.32, 9.52, 6.24], [9.8, 7.04, 6.24], [5.02, 8.69, 6.24], [6.93, 10.34, 6.24], [7.41, 7.86, 6.24], [11.23, 11.17, 6.24], [7.4, 11.73, 8.3], [9.8, 10.9, 8.31], [10.27, 8.42, 8.3], [12.18, 10.06, 8.3], [5.98, 7.59, 8.29], [7.88, 9.24, 8.31], [8.37, 6.77, 8.3], [4.53, 7.32, 10.32], [8.37, 10.63, 10.36], [12.65, 11.44, 10.33], [10.75, 9.8, 10.37], [10.28, 12.29, 10.37], [6.45, 8.95, 10.38], [8.84, 8.15, 10.38], [8.82, 12.06, 12.39], [9.75, 6.99, 12.4], [6.99, 10.31, 12.41], [9.34, 9.54, 12.45], [4.99, 8.73, 12.44], [11.2, 11.16, 12.44], [7.42, 7.88, 12.47], [10.71, 9.86, 14.58], [8.3, 9.05, 14.59], [11.19, 12.37, 14.61], [5.99, 8.23, 14.61], [6.38, 10.76, 14.64], [10.31, 7.42, 14.65], [8.81, 11.47, 14.66], [5.47, 9.6, 16.67], [9.76, 8.78, 16.68], [10.27, 11.24, 16.68], [7.39, 7.94, 16.68], [12.64, 12.09, 16.72], [5.01, 7.13, 16.72], [7.85, 10.42, 16.69], [11.2, 8.49, 18.76], [11.69, 10.98, 18.76], [8.82, 7.67, 18.75], [9.3, 10.16, 18.75], [9.78, 12.64, 18.75], [6.9, 9.33, 18.75], [7.39, 11.81, 18.75], [10.25, 7.4, 20.81], [10.73, 9.89, 20.82], [11.21, 12.37, 20.82], [8.34, 9.05, 20.81], [8.82, 11.53, 20.81], [5.95, 8.23, 20.82], [6.44, 10.71, 20.82], [9.79, 8.79, 22.86], [12.63, 12.1, 22.87], [8.34, 12.91, 22.87], [10.25, 11.27, 22.88], [7.37, 7.96, 22.88], [7.87, 10.42, 22.89], [5.48, 9.62, 22.89], [4.05, 5.97, 13.52]], "top_of_the_easiest_route_A": [[2.63, 9.51, 0.02], [-1.21, 6.23, 0.03], [-1.62, 8.68, 0.04], [0.7, 7.83, 0.04], [3.05, 7.07, 0.09], [0.29, 10.39, 0.09], [4.54, 11.11, 0.11], [2.14, 7.75, 24.89], [0.64, 11.78, 24.91], [4.57, 8.46, 24.91], [4.97, 11.02, 24.96], [2.66, 10.17, 24.96], [3.07, 12.63, 24.96], [0.22, 9.35, 24.98], [5.98, 3.72, 0.02], [2.14, 0.43, 0.03], [1.72, 2.89, 0.04], [4.04, 2.04, 0.04], [6.39, 1.28, 0.09], [3.64, 4.6, 0.09], [7.89, 5.32, 0.11], [5.48, 1.95, 24.89], [3.98, 5.99, 24.91], [7.92, 2.67, 24.91], [8.32, 5.23, 24.96], [6.0, 4.37, 24.96], [6.42, 6.84, 24.96], [3.56, 3.55, 24.98], [9.32, 9.51, 0.02], [5.48, 6.23, 0.03], [5.07, 8.68, 0.04], [7.38, 7.83, 0.04], [9.74, 7.07, 0.09], [6.98, 10.39, 0.09], [11.24, 11.11, 0.11], [8.83, 7.75, 24.89], [7.33, 11.78, 24.91], [11.26, 8.46, 24.91], [11.66, 11.02, 24.96], [9.34, 10.17, 24.96], [9.76, 12.63, 24.96], [6.91, 9.35, 24.98], [1.25, 9.19, 2.1], [3.64, 8.39, 2.11], [3.13, 10.85, 2.11], [-0.67, 7.54, 2.12], [-2.59, 5.91, 2.13], [1.71, 6.71, 2.13], [5.55, 10.02, 2.13], [1.75, 10.54, 4.17], [2.24, 8.06, 4.18], [-2.07, 7.24, 4.18], [4.14, 9.72, 4.18], [0.31, 6.4, 4.18], [-0.15, 8.88, 4.17], [6.05, 11.37, 4.19], [2.26, 11.88, 6.22], [2.74, 9.41, 6.24], [3.22, 6.92, 6.24], [-1.55, 8.58, 6.24], [0.35, 10.22, 6.23], [0.83, 7.74, 6.24], [4.66, 11.06, 6.25], [0.86, 11.55, 8.26], [3.25, 10.76, 8.31], [3.73, 8.27, 8.31], [5.64, 9.92, 8.31], [-0.56, 7.43, 8.3], [1.34, 9.08, 8.3], [1.83, 6.61, 8.3], [-1.97, 7.12, 10.35], [1.84, 10.41, 10.36], [6.15, 11.26, 10.37], [4.23, 9.63, 10.38], [3.78, 12.11, 10.36], [-0.07, 8.77, 10.37], [2.34, 7.94, 10.38], [2.44, 11.73, 12.37], [3.32, 6.75, 12.41], [0.46, 10.11, 12.45], [2.83, 9.26, 12.46], [-1.54, 8.5, 12.4], [4.78, 10.96, 12.47], [0.91, 7.69, 12.45], [3.87, 9.97, 14.58], [1.47, 9.18, 14.58], [4.34, 12.41, 14.6], [-0.86, 8.38, 14.66], [-0.44, 10.9, 14.58], [3.38, 7.56, 14.63], [1.9, 11.63, 14.66], [-1.37, 9.74, 16.68], [2.93, 8.89, 16.68], [3.42, 11.36, 16.67], [0.55, 8.09, 16.71], [5.82, 12.19, 16.66], [-1.86, 7.28, 16.72], [1.01, 10.54, 16.69], [4.4, 8.59, 18.74], [4.89, 11.07, 18.73], [2.01, 7.76, 18.75], [2.49, 10.24, 18.74], [2.97, 12.72, 18.75], [0.1, 9.43, 18.76], [0.58, 11.9, 18.75], [3.48, 7.46, 20.8], [3.96, 9.95, 20.8], [4.44, 12.42, 20.81], [1.57, 9.11, 20.81], [2.05, 11.59, 20.81], [-0.82, 8.3, 20.84], [-0.34, 10.78, 20.82], [3.06, 8.82, 22.86], [5.9, 12.13, 22.86], [1.61, 12.94, 22.87], [3.52, 11.3, 22.88], [0.64, 7.99, 22.89], [1.14, 10.46, 22.88], [-1.25, 9.66, 22.9], [4.59, 3.4, 2.1], [6.98, 2.6, 2.11], [6.48, 5.06, 2.12], [2.67, 1.75, 2.11], [0.76, 0.11, 2.13], [5.05, 0.92, 2.13], [8.9, 4.23, 2.13], [5.1, 4.75, 4.18], [5.58, 2.27, 4.17], [1.28, 1.44, 4.17], [7.49, 3.93, 4.17], [3.66, 0.61, 4.18], [3.19, 3.1, 4.17], [9.4, 5.58, 4.18], [5.61, 6.1, 6.24], [6.1, 3.62, 6.23], [6.57, 1.13, 6.24], [1.79, 2.79, 6.22], [3.7, 4.44, 6.23], [4.18, 1.96, 6.22], [8.01, 5.27, 6.24], [4.22, 5.78, 8.3], [6.61, 4.97, 8.3], [7.09, 2.48, 8.3], [8.99, 4.12, 8.3], [2.78, 1.64, 8.26], [4.72, 3.31, 8.27], [5.17, 0.83, 8.31], [1.37, 1.27, 10.26], [5.22, 4.66, 10.36], [9.5, 5.45, 10.36], [7.58, 3.84, 10.37], [7.14, 6.32, 10.36], [3.34, 2.99, 10.28], [5.71, 2.17, 10.37], [5.77, 6.05, 12.39], [6.68, 0.96, 12.43], [3.85, 4.34, 12.42], [6.19, 3.52, 12.46], [1.97, 2.53, 12.18], [8.1, 5.2, 12.47], [4.33, 1.88, 12.43], [7.22, 4.23, 14.59], [4.81, 3.37, 14.57], [7.68, 6.65, 14.6], [2.53, 2.48, 14.62], [2.82, 5.02, 14.58], [6.71, 1.83, 14.62], [5.19, 5.82, 14.65], [1.95, 3.91, 16.71], [6.27, 3.12, 16.68], [6.74, 5.58, 16.68], [3.9, 2.24, 16.67], [9.15, 6.42, 16.66], [1.5, 1.44, 16.7], [4.33, 4.72, 16.68], [7.74, 2.82, 18.76], [8.22, 5.29, 18.74], [5.36, 1.96, 18.74], [5.82, 4.45, 18.74], [6.3, 6.93, 18.75], [3.44, 3.61, 18.75], [3.92, 6.1, 18.75], [6.83, 1.67, 20.81], [7.3, 4.16, 20.81], [7.77, 6.63, 20.82], [4.92, 3.32, 20.81], [5.39, 5.8, 20.81], [2.53, 2.49, 20.82], [3.01, 4.97, 20.82], [6.4, 3.03, 22.86], [9.24, 6.34, 22.87], [4.95, 7.14, 22.87], [6.86, 5.51, 22.88], [3.99, 2.19, 22.88], [4.49, 4.66, 22.88], [2.1, 3.86, 22.9], [7.93, 9.19, 2.1], [10.32, 8.39, 2.11], [9.82, 10.85, 2.12], [6.02, 7.54, 2.12], [4.1, 5.91, 2.13], [8.4, 6.71, 2.13], [12.24, 10.02, 2.13], [8.44, 10.54, 4.18], [8.92, 8.06, 4.18], [4.62, 7.24, 4.18], [10.83, 9.72, 4.18], [7.01, 6.41, 4.18], [6.54, 8.89, 4.18], [12.74, 11.37, 4.18], [8.95, 11.88, 6.24], [9.43, 9.41, 6.24], [9.91, 6.92, 6.23], [5.13, 8.58, 6.25], [7.04, 10.23, 6.25], [7.52, 7.75, 6.24], [11.34, 11.06, 6.24], [7.55, 11.57, 8.31], [9.94, 10.75, 8.3], [10.42, 8.27, 8.28], [12.34, 9.92, 8.28], [6.13, 7.44, 8.3], [8.04, 9.09, 8.32], [8.52, 6.62, 8.31], [4.72, 7.14, 10.35], [8.56, 10.43, 10.39], [12.85, 11.25, 10.36], [10.94, 9.61, 10.33], [10.48, 12.09, 10.37], [6.63, 8.79, 10.38], [9.04, 7.96, 10.39], [9.09, 11.83, 12.39], [10.03, 6.72, 12.41], [7.18, 10.13, 12.45], [9.57, 9.27, 12.51], [5.16, 8.5, 12.4], [11.43, 10.97, 12.48], [7.62, 7.71, 12.45], [10.31, 10.21, 14.84], [8.08, 9.16, 14.59], [11.0, 12.51, 14.65], [5.81, 8.28, 14.65], [6.21, 10.84, 14.58], [10.1, 7.67, 14.62], [8.48, 11.75, 14.67], [5.33, 9.7, 16.66], [9.59, 8.88, 16.76], [10.06, 11.45, 16.81], [7.23, 8.04, 16.69], [12.48, 12.19, 16.68], [4.83, 7.22, 16.7], [7.72, 10.53, 16.68], [11.09, 8.58, 18.77], [11.57, 11.07, 18.77], [8.69, 7.75, 18.77], [9.18, 10.25, 18.79], [9.65, 12.76, 18.81], [6.79, 9.41, 18.74], [7.28, 11.9, 18.75], [10.17, 7.46, 20.82], [10.66, 9.94, 20.83], [11.13, 12.43, 20.83], [8.26, 9.11, 20.83], [8.74, 11.6, 20.83], [5.86, 8.29, 20.82], [6.35, 10.77, 20.81], [9.75, 8.82, 22.87], [12.59, 12.13, 22.87], [8.3, 12.94, 22.87], [10.21, 11.3, 22.89], [7.33, 7.99, 22.89], [7.83, 10.45, 22.89], [5.44, 9.65, 22.89], [1.26, 3.52, 13.58]]}, "notes_on_the_results": {"doubts": ["For C as an interstitial, at the boundary: at its highest point in either direction the two sides have sheared by 0.5 Å, which one defect couldn't do to a wide boundary, so that barrier may depend on the cell's width."]}, "run_times": ["search for forms and paths on the learned potential PET-MAD, 15 runs (108 to 274 atoms): 2 to 1,014 s each on 8 vCPUs (AMD EPYC, Intel Xeon).", "search for forms and paths on the learned potential PET-MAD (274 atoms): 6,484 s on 16 vCPUs (Intel Xeon).", "force constants on the learned potential PET-MAD, from which DFT's optimiser starts, 11 runs (273 to 274 atoms): 106 to 506 s each on 8 vCPUs (AMD EPYC, Intel Xeon).", "r²SCAN relaxations of forms, paths and saddles in the DFT code, 13 runs (273 to 274 atoms): 15 to 319 s each on one H100.", "r²SCAN single point, with a search for lower electronic states, in the DFT code, 16 runs (108 to 274 atoms): 36 to 96 s each on one H100.", "PBEsol stresses of the perfect crystal, for its lattice, in the DFT code (1 atoms): 4 s on 16 vCPUs (AMD EPYC).", "PBEsol single point, with a search for lower electronic states, in the DFT code, 4 runs (273 to 274 atoms): 46 to 61 s each on one H100.", "RPBE stresses of the perfect crystal, for its lattice, in the DFT code (1 atoms): 5 s on 16 vCPUs (AMD EPYC).", "RPBE single point, with a search for lower electronic states, in the DFT code, 4 runs (273 to 274 atoms): 50 to 52 s each on one H100.", "r²SCAN single point, with a search for lower electronic states, in the DFT code (273 atoms): 1,506 s on 32 vCPUs (AMD EPYC).", "PBEsol single point, with a search for lower electronic states, in the DFT code (273 atoms): 1,102 s on 32 vCPUs (AMD EPYC).", "RPBE single point, with a search for lower electronic states, in the DFT code (273 atoms): 797 s on 32 vCPUs (AMD EPYC).", "r²SCAN relaxations of forms, paths and saddles in the DFT code, 3 runs (108 to 109 atoms): 204 to 756 s each on 8 vCPUs (AMD EPYC, Intel Xeon).", "PBEsol single point, with a search for lower electronic states, in the DFT code, 4 runs (108 to 109 atoms): 364 to 705 s each on 8 vCPUs (AMD EPYC, AMD EPYC 9755, Intel Xeon).", "RPBE single point, with a search for lower electronic states, in the DFT code, 4 runs (108 to 109 atoms): 389 to 786 s each on 8 vCPUs (AMD EPYC, AMD EPYC 9755).", "r²SCAN single point, with a search for lower electronic states, in the DFT code (108 atoms): 371 s on 16 vCPUs (AMD EPYC)."]}